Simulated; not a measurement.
{"formula": "Zr6AlS2", "space_group": "Pnnm", "property": "Bader charges", "method": {"name": "r²SCAN, with Bader's analysis of the density", "program": "our DFT code", "known_error": "In our tests on over 100 crystals, our DFT code's and VASP's mean charges of an element differed by 0.01 e in the median, and by about 0.3 e at most, in perchlorates, where our DFT code's match a calculation with all the electrons."}, "notes": ["Sites are numbered by element in the order of the structure's list, and are given only where an element's atoms differ by 0.05 e or more.", "A Bader charge is not an oxidation state: in a salt it's usually smaller, and in an alloy it also counts how the atoms share the space.", "Our own script averages the atoms' charges, and gives any maximum of the density on a bond between two like atoms of a non-metal or metalloid to those atoms.", "Electrons between the atoms, as in an electride, count as an atom's unless the density has a maximum there."], "structure": {"cell": {"a": 12.738, "b": 15.464, "c": 3.598}, "sites": [["Zr", "4g", 0.0251, 0.1091, 0], ["Zr", "4g", 0.0788, 0.5751, 0], ["Zr", "4g", 0.3148, 0.7154, 0], ["Zr", "4g", 0.3494, 0.4726, 0], ["Zr", "4g", 0.3787, 0.9161, 0], ["Zr", "4g", 0.4079, 0.2462, 0], ["Al", "4g", 0.2552, 0.0887, 0], ["S", "4g", 0.0585, 0.2894, 0], ["S", "4g", 0.186, 0.8488, 0]], "relaxed_in": "r²SCAN", "starting_structure": "a guess, made by putting other elements into another crystal's structure, and relaxing or resizing it with learned potentials"}, "values": {"mean_charges_e": {"Zr": 0.8, "Al": -1.49, "S": -1.65}, "charges_of_unlike_sites_e": {"Zr1": 0.54, "Zr2": 0.47, "Zr3": 1.07, "Zr4": 0.87, "Zr5": 0.85, "Zr6": 0.99}, "mean_basin_volumes_Å3": {"Zr": 18.6, "Al": 23.4, "S": 21.2}}, "ground_state": {"method": "r²SCAN", "program": "our DFT code", "energy_above_hull_meV_per_atom": 0, "magnetic_order": "none"}, "run_times": {"this_property": ["Our DFT code, r²SCAN single point with Bader charges (36 atoms, 132 k-points): 2.1 min on 16 vCPUs (Intel Xeon)."]}}